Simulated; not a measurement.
{"reaction": "Co(acac)2 + HCl → Co(acac)Cl + Hacac", "what": "Protolysis in the gas: the Cl of HCl takes the place of acac on Co, and that leaves with its H.", "abbreviations": {"Hacac": "acetylacetone (enol), C5H8O2", "acac": "acetylacetonate, C5H7O2"}, "about": "One reaction of two uncharged molecules in the gas. The first is a precursor for atomic layer or chemical vapour deposition, a fragment of one or the product of its earlier exchanges, and the other a co-reactant, etchant, by-product or radical that it may meet. Such reactions run where doses overlap, and are only analogues of those on a surface. The reaction was listed by rule, so the same pair may react faster in another way, and its molecules may never have been made. Each is taken as a monomer, though some, such as BH3 and many of Al's, dimerise. Formulas show which atoms are joined, and no multiple bonds.", "method": {"program": "PySCF 2.15.1, in Gaussian basis sets with density fitting. Elements beyond Kr have scalar-relativistic core potentials, and lighter ones no relativity.", "search": "The learned potential OrbMol-v2 searched each molecule's shapes, conformers and spins. It sought the path from random guesses with the bonds half made, and by drawing the free molecules together, and followed each saddle down on both sides. Isomers of one complex are taken to interconvert freely.", "structures": "The lowest few forms of each molecule and the lowest path's saddles were relaxed in ωB97X-D3(BJ), in def2-TZVP with def2-SVP on C and H. So were that path's intermediates, and the reactants' complex and the deepest one where the potential binds them by over 34 kJ/mol, in one whole spin. That functional also gave the harmonic vibrations (by finite differences), the dipoles, the Mayer bond orders and the Hirshfeld charges, whose free atoms are spherical, spin-restricted Hartree–Fock ones.", "energies": "Single points on those structures in def2-TZVPD, with no counterpoise correction. ωB97M-V is the main method, and each molecule has the spin that is lowest in it. Open shells are unrestricted, and so is a singlet saddle, pair's complex or molecule with a partly filled d shell, where ωB97X-D3(BJ) finds that lower. Those states were tested for stability only in that functional, from which the others start. The d⁰ molecules of Cr, Ru and Os were tested too, unless a doubt says otherwise, but are taken as open shells only where all four functionals prefer that by 8 kJ/mol or more, since exact exchange favours it. Other singlet molecules are restricted and untested. r²SCAN has no exact exchange, and usually puts barriers too low. Spin–orbit coupling is left out, but for the levels of free O, OH and halogen atoms, which are from separate first-order PBE0 runs in our DFT code.", "thermal_terms": "Ideal gases at 1 bar, of rigid rotors with unscaled harmonic vibrations, each in one conformer. The entropy of modes under about 100 cm⁻¹ is damped by Grimme's formula. All the methods share these terms.", "rates": "Transition-state theory from the free reactants over each saddle, with Eckart's tunnelling. That is in series with their meeting, as hard spheres 5 Å across, and with the products' parting, by detailed balance with such a meeting (or for a single product, with its falling apart at kT/h). They're forward rates, in the limit of high pressure, with any complex in a steady state. An error of 10 kJ/mol changes one eightfold at 300 °C. The shared entropies' error can be tenfold too, and isn't in the spread."}, "known_errors": ["Against measurements on small molecules, ωB97M-V missed three of our five marks. Its reaction enthalpies are off by 7 kJ/mol on average (8%) in 27 cases with no transition metal, which passed, and by 20 (24%) in 14 with one, which missed. Its 16 rates of abstraction are off threefold on average, which passed. Its 12 other rates are off twentyfold, and their changes between like cases by 106%, which missed. The worst are its only two of transition metals: Ti(NMe2)4 with NH3 is ten million times too slow, for no known reason, and Fe(CO)4 with H2, which changes spin, 20,000 times too fast. Its 20 activation energies are off by 7 kJ/mol (42%), which missed. In that order CCSD(T), which lacks that Ti case, is off by 6%, 16%, elevenfold, eightfold and 21%. Four more cases have no calculated rate. Nearly all the rates are of silanes and germanes, and none is of Mo, W, Ru, Rh or Ir, nor of an exchange between centres, a silylation, an addition to an oxo or a transfer of O.", "In 47 random cases with a rate, most of them small, a separate search from other random starts gave one over ten times higher in 1 (2%), by 300,000 times, and over ten times lower in 2.", "DFT refines only the potential's lowest saddle for a stage, unless that fails. "], "molecules": {"Co(acac)2": {"spin": "quartet", "reacting_bonds": ["Co–O 1.95 Å, order 0.48; summed over that group's 2 donor atoms, 0.97"], "charges_e": ["Co +0.43"], "dipole_D": 0.01, "symmetry_number": 4}, "HCl": {"spin": "singlet", "reacting_bonds": ["H–Cl 1.28 Å, order 0.99"], "dipole_D": 1.26, "symmetry_number": 1}, "Co(acac)Cl": {"spin": "quartet", "reacting_bonds": ["Co–Cl 2.14 Å, order 1.01"], "charges_e": ["Co +0.42"], "dipole_D": 6.41, "symmetry_number": 2}, "Hacac": {"spin": "singlet", "reacting_bonds": ["H–O 1.01 Å, order 0.86"], "dipole_D": 3.23, "symmetry_number": 1}}, "reaction_enthalpy_at_298_K_kJ_mol": {"ωB97M-V": 34.3, "PW6B95-D3(BJ)": 34.6, "PBE0-D3(BJ)": 29.6, "r²SCAN-D4": 32.2, "range": "5.0 kJ/mol, 15% of their mean size", "signs": "agree"}, "of_which_zero_point_kJ_mol": 11.8, "reaction_entropy_at_298_K_J_mol_K": 51.0, "ωB97M-V_reaction_free_energy_at_1_bar_kJ_mol": {"100 °C": 14.9, "200 °C": 9.4, "300 °C": 4.2, "400 °C": -1.0}, "paths": [{"whole_spin": "quartet", "tries": 176, "path": "The lowest found. A lower one may exist.", "stages": [{"saddle_between": "the reactants' complex and the products' complex, by descents on the potential, whose saddle is like this one", "imaginary_mode_cm-1": "268i", "enthalpy_over_the_free_reactants_at_298_K_kJ_mol": {"ωB97M-V": 4.6, "PW6B95-D3(BJ)": 5.7, "PBE0-D3(BJ)": -0.4, "r²SCAN-D4": -2.3, "range": "8.0 kJ/mol, of values near zero", "signs": "differ"}, "of_which_zero_point_kJ_mol": 0.0, "entropy_at_298_K_J_mol_K": -130.4, "parting": ["Co–O 1.99 Å, order 0.44; summed over that group's 2 donor atoms, 0.72", "H–Cl 1.41 Å, order 0.70"], "forming": ["Co–Cl 2.58 Å, order 0.35", "H–O 1.39 Å, order 0.23"], "charge_on_the_first_reactants_atoms_e": 0.04, "spin_on_them": 2.96, "structure_Å": "Co 0.00 0.00 0.00; C -0.83 3.20 2.76; H -1.69 3.84 3.00; H -0.53 2.64 3.66; H 0.02 3.83 2.47; C -1.12 2.22 1.65; O -0.16 1.47 1.33; C -2.41 2.22 1.05; H -3.13 2.96 1.40; C -2.80 1.37 0.02; C -4.15 1.53 -0.64; H -4.00 1.71 -1.71; H -4.73 2.35 -0.20; H -4.71 0.58 -0.54; O -2.07 0.41 -0.42; C 3.95 -1.51 0.12; H 4.37 -0.77 0.81; H 4.25 -1.21 -0.90; H 4.37 -2.50 0.35; C 2.44 -1.47 0.22; O 1.91 -0.34 -0.03; C 1.75 -2.65 0.56; H 2.34 -3.54 0.74; C 0.35 -2.77 0.68; C -0.25 -4.11 1.05; H -0.85 -3.99 1.97; H 0.52 -4.88 1.21; H -0.93 -4.42 0.25; O -0.50 -1.83 0.51; Cl -0.42 0.16 -2.54; H -1.56 0.29 -1.71"}], "lowest_complexes_found": [{"what": "the products' complex", "enthalpy_over_the_free_reactants_at_298_K_kJ_mol": {"ωB97M-V": -54.5, "PW6B95-D3(BJ)": -52.1, "PBE0-D3(BJ)": -57.3, "r²SCAN-D4": -54.9, "range": "5.2 kJ/mol, 10% of their mean size", "signs": "agree"}, "entropy_at_298_K_J_mol_K": -122.1, "parting": ["Co–O 2.06 Å, order 0.28", "H–Cl 4.69 Å, order 0.00"], "forming": ["Co–Cl 2.21 Å, order 0.83", "H–O 1.00 Å, order 0.90"], "charge_on_the_first_reactants_atoms_e": 0.22, "spin_on_them": 2.9}]}], "rates": {"°C": [100, 200, 300, 400], "log10_rate_constant_cm3_per_molecule_and_s": {"ωB97M-V": [-13.9, -13.7, -13.5, -13.3], "PW6B95-D3(BJ)": [-14.1, -13.8, -13.6, -13.4], "PBE0-D3(BJ)": [-13.2, -13.1, -13.0, -12.9], "r²SCAN-D4": [-13.0, -12.9, -12.8, -12.8], "range": [1.1, 0.9, 0.8, 0.6]}, "ωB97M-V_log10_chance_per_collision": [-4.5, -4.3, -4.2, -4.0], "ωB97M-V_limited_at_300_°C_by": "a saddle", "ωB97M-V_tunnelling_factor_at_the_highest_saddle": [1.0, 1.0, 1.0, 1.0]}, "run_times": ["search over shapes, conformers and spins, with the learned potential OrbMol-v2 (29 atoms): 114 s on 16 vCPUs (Intel Xeon).", "ωB97X-D3(BJ) relaxations and vibrations, and single points in four functionals, in PySCF (29 atoms): 11,269 s on 16 vCPUs (Intel Xeon).", "search over shapes, conformers and spins, with the learned potential OrbMol-v2, 3 runs (2 to 16 atoms): 10 to 67 s each on 4 vCPUs (AMD EPYC, Intel Xeon).", "ωB97X-D3(BJ) relaxations and vibrations, and single points in four functionals, in PySCF (2 atoms): 8 s on 4 vCPUs (AMD EPYC).", "ωB97X-D3(BJ) relaxations and vibrations, and single points in four functionals, in PySCF, 2 runs (15 to 16 atoms): 399 to 5,466 s each on 8 vCPUs (AMD EPYC).", "search for a reaction's path, with the learned potential OrbMol-v2, 2 runs (31 atoms): 927 to 1,898 s each on 16 vCPUs (AMD EPYC, Intel Xeon).", "ωB97X-D3(BJ) saddle search and vibrations, and single points in four functionals, in PySCF (31 atoms): 12,917 s on 16 vCPUs (AMD EPYC).", "ωB97X-D3(BJ) relaxation of a complex, its vibrations, and single points in four functionals, in PySCF (31 atoms): 11,518 s on 16 vCPUs (AMD EPYC)."]}